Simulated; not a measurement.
{"series": "Adsorption of SiMe3(NHSiMe3) on β-Si₃N₄(0001)", "what_changes": "how the surface is ended", "about": "These values are gathered from the members' own records, and the series may have further members that aren't given here. A pair of members is compared in the methods that have both. The methods disagree on it if two put it in opposite orders, each by more than any stated margin, and it's otherwise too close to tell if one is within that margin. Signs are counted likewise. A percentage is null where the mean size is within the margin. Agreement between methods doesn't show that they're right.", "quantities": [{"quantity": "adsorption energy, in eV", "methods_and_checks": ["Plane-wave PAW DFT, with one adsorbate in a periodic slab's cell. A learned potential proposed the poses, r²SCAN+rVV10 relaxed the best, and the other functionals took its lowest structure, which they relaxed again on metals and left as it was elsewhere, so another form may be lower in them. Each value is for the lowest structure found in which the adsorbate stays whole, counted from the clean slab and the free adsorbate, and is negative for binding. A member that reacted in every start, or in effect in its lowest structure, is missing. Reactions weren't searched for and no barrier was calculated, so a member with no remark on a lower product may be only metastable too. Members can also differ in their cell, as each one's coverage shows, and unlike surfaces in their slab's thickness and in how fully they're ended."], "members": [{"member": "bare β-Si₃N₄(0001)", "note": "0.7 per nm²; N bonded to the surface's Si at 1.89 Å; counted from a metastable form of the clean slab; the search also met a lower product of a reaction, at -5.46 eV in r²SCAN+rVV10; its class is unchecked against measurements", "r²SCAN+rVV10": -2.09, "rev-vdW-DF2": -1.86, "RPBE-D3": -1.75, "HSE06-D3": -2.41, "ωB97M-V": -2.32}, {"member": "β-Si₃N₄(0001) with 6.0 F and 6.0 NH per nm²", "note": "0.7 per nm²; no bond to the surface; its class is unchecked against measurements", "r²SCAN+rVV10": -0.58, "rev-vdW-DF2": -0.48, "RPBE-D3": -0.56, "HSE06-D3": -0.67, "ωB97M-V": -0.63}, {"member": "β-Si₃N₄(0001) with 6.0 NH₂ and 6.0 NH per nm²", "note": "0.7 per nm²; hydrogen-bonded; its class is unchecked against measurements", "r²SCAN+rVV10": -0.64, "rev-vdW-DF2": -0.55, "RPBE-D3": -0.69, "HSE06-D3": -0.75, "ωB97M-V": -0.68}, {"member": "β-Si₃N₄(0001) with 6.0 OH and 6.0 NH per nm²", "note": "0.7 per nm²; hydrogen-bonded; counted from a metastable form of the clean slab; its class is unchecked against measurements", "r²SCAN+rVV10": -0.86, "rev-vdW-DF2": -0.77, "RPBE-D3": -0.82, "HSE06-D3": -0.94, "ωB97M-V": -0.89}], "agreement": {"margin": 0.05, "all methods": {"on_each_member's_sign": {"agree": 4, "disagree": 0}, "on_each_pair's_order": {"agree": 5, "disagree": 0, "too_close_to_tell": 1}}, "rev-vdW-DF2 against r²SCAN+rVV10": {"on_each_member's_sign": {"agree": 4, "disagree": 0}, "on_each_pair's_order": {"agree": 6, "disagree": 0}, "mean_difference": 0.127, "mean_absolute_difference_as_percent_of_the_mean_size": 12.2, "mean_absolute_difference_in_changes_between_members_as_percent_of_their_mean_size": 9.1}, "RPBE-D3 against r²SCAN+rVV10": {"on_each_member's_sign": {"agree": 4, "disagree": 0}, "on_each_pair's_order": {"agree": 6, "disagree": 0}, "mean_difference": 0.0875, "mean_absolute_difference_as_percent_of_the_mean_size": 10.8, "mean_absolute_difference_in_changes_between_members_as_percent_of_their_mean_size": 25.1}, "HSE06-D3 against r²SCAN+rVV10": {"on_each_member's_sign": {"agree": 4, "disagree": 0}, "on_each_pair's_order": {"agree": 6, "disagree": 0}, "mean_difference": -0.15, "mean_absolute_difference_as_percent_of_the_mean_size": 14.4, "mean_absolute_difference_in_changes_between_members_as_percent_of_their_mean_size": 15.6}, "ωB97M-V against r²SCAN+rVV10": {"on_each_member's_sign": {"agree": 4, "disagree": 0}, "on_each_pair's_order": {"agree": 5, "disagree": 0, "too_close_to_tell": 1}, "mean_difference": -0.0875, "mean_absolute_difference_as_percent_of_the_mean_size": 8.4, "mean_absolute_difference_in_changes_between_members_as_percent_of_their_mean_size": 12.8}}}]}